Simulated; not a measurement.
{"formula": "LiZn5F12", "space_group": "Cmmm", "property": "band gap", "method": {"name": "HSE06, without phonons or spin–orbit coupling", "program": "dft", "known_error": "In our tests HSE06 and r²SCAN disagreed on which magnets are half-metals, as on Co₂MnSi and Co₂FeSi, and we have no test of one spin's gap against measurement."}, "notes": ["HSE06 exaggerates a metal's splitting of the spins, and can make a half-metal of one that really has no such gap, or no moments.", "The calculation keeps the crystal's symmetry, so it could miss a gap that needs orbitals or charges to order, or atoms to pair.", "The remaining notes are on the crystal's structure and ground state.", "Without a U, r²SCAN can turn an insulating oxide or halide with moments into a metal.", "r²SCAN can give a metal moments that are too large, or that the real one lacks, and can choose the wrong order."], "caution": "The crystal's structure or ground state is in some doubt; see the notes after the results.", "structure": {"cell": {"a": 6.53, "b": 6.624, "c": 9.279}, "sites": [["Li", "2a", 0, 0, 0], ["Zn", "2c", 0.5, 0, 0.5], ["Zn", "4k", 0, 0, 0.3276], ["Zn", "4l", 0, 0.5, 0.1606], ["F", "4h", 0.1938, 0, 0.5], ["F", "4i", 0, 0.3014, 0], ["F", "8n", 0, 0.3036, 0.3338], ["F", "8o", 0.2025, 0, 0.1714]], "relaxed_in": "r²SCAN", "starting_structure": "a guess, made by putting other elements into another crystal's structure, and relaxing or resizing it with learned potentials"}, "values": {"band_gap_eV": 0.0, "gap_of_one_spin_eV": 6.97, "sizes_of_the_largest_moments_within_atomic_spheres_μB": {"Zn": 0.11, "F": 0.11}}, "ground_state": {"method": "r²SCAN", "program": "dft", "energy_above_hull_meV_per_atom": 0, "band_gap_eV": 0.0, "magnetic_order": "ferromagnetic", "kind_of_order_is_decided_in_this_method": false}, "notes_on_the_results": {"notes": ["It is a half-metal in HSE06: the majority spin has a gap of 6.97 eV, with the Fermi level about 0.5 eV above the gap's lower edge.", "In r²SCAN it is a half-metal too.", "The remaining notes are on the crystal's structure and ground state.", "The magnetic order is undecided, since a rougher run with opposed spins, which are slight within the atomic spheres, ended near or below parallel spins and wasn't followed up.", "The ground state's Fermi level lies about 0.2 eV below a gap of about 4.9 eV, with 1 hole between them for every 18 atoms."]}, "run_times": {"this_property": ["HSE06 single point with band energies (18 atoms, 64 k-points, bands at 7 k-points, spin-polarised): 45 s on 16 vCPUs (AMD EPYC)."]}}